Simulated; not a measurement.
{"material": "Pnma SrCaGe(101) on Pbcn BiVO₄(001)", "family": "junctions of semiconductors and insulators", "design": {"substrate": "BiVO4 Pbcn", "film": "SrCaGe", "fit": 1}, "method": "One abrupt interface between two stoichiometric slabs in vacuum, at 0 K, with the film strained to the substrate. Indices are on the axes of each space group's standard setting. Each crystal was relaxed beforehand in r²SCAN+rVV10 in VASP. The learned potential PET-MAD ranked its faces and endings, and with D3 chose the arrangement, and but for magnetic metals and some other magnets set the film's thinning and inner displacements and each slab's far face, which DFT holds as they are. r²SCAN+rVV10 in our DFT code (PAW, 480 eV, dipole correction) relaxed up to 6 Å on each side of the interface, and the same atoms of each slab alone, for up to three pairs of endings. The values are those of the pair with the highest work of separation less the cost of its two cuts, which is the potential's less what the bare slabs gain in DFT. Band edges are those of the unstrained bulk crystals in HSE06, plus any spin–orbit shift, lined up by the atoms' potentials in each slab's middle, and followed to the interface along any field there. The spin–orbit shifts of BiVO₄ are HSE06's own, on that build. They're how far the whole zone's edges move, against the mean potential, when the coupling is turned on. The spin–orbit shifts of SrCaGe are from r²SCAN in VASP.", "check_against_measurements": {"summary": "The valence offsets were compared with published measurements on 103 pairs, whatever face was measured, and the conduction offsets on 40, many of them derived from measured gaps. They were 0.91 and 0.93 eV off (root mean square). Half of the valence offsets were within 0.38 eV, but 19 missed by over 1 eV, and the worst by 3.9 eV. Sorted afterwards, those with a face that is said to be made neutral by a partly filled plane, or with a warning of a field, did no better than predicting no change, and those with a gap of over 6 eV were about 1.2 eV off. The work and the dipole are unchecked. About a fifth of the library was added after this comparison: most of its magnets, ordered alloys and semimetals, every crystal of over 24 atoms, and those with Pr, Nd or a noble gas.", "properties": {"valence offset": {"bar": "missed, with a mean error in a change of 0.92 eV, against a bar of 0.35 and 1.76 for predicting no change", "least_change_taken_as_resolved": "0.95 eV"}, "conduction offset": {"bar": "missed, with a mean error in a change of 0.70 eV, against a bar of 0.35 and 1.42 for predicting no change", "least_change_taken_as_resolved": "0.95 eV"}}}, "warnings": ["Nothing tests how far the two crystals would react in time, or whether this interface could be grown. Other faces, endings or oxygen contents can give very different values."], "caution": "Some of these results are doubtful; see the notes after them.", "substrate": {"formula": "BiVO4", "space_group": "Pbcn", "lattice_lengths_A": [5.014, 11.925, 5.257], "face": "(001)", "cells_in_the_ending": 1, "outer_planes_before_relaxing": "O₄, Bi₂V₂ at 1.1 Å, O₄ at 2.1 Å, O₄ at 2.7 Å", "on_the_relaxed_bare_face": "each element's outermost atom lies at a depth of 0.0 Å for O, 1.1 Å for V and 1.3 Å for Bi", "hse06_gap_eV": 3.38, "r2scan_rvv10_gap_without_spin_orbit_coupling_eV": 2.7, "spin_orbit_coupling_included": true, "bare_ionisation_energy_eV": 8.25, "bare_electron_affinity_eV": 4.86}, "film": {"formula": "SrCaGe", "space_group": "Pnma", "lattice_lengths_A": [8.089, 4.923, 9.116], "face": "(101)", "cells_in_the_ending": 1, "outer_planes_before_relaxing": "Sr₂Ge, Ca at 0.7 Å, Ge at 1.3 Å, Ca at 1.6 Å", "on_the_relaxed_bare_face": "each element's outermost atom lies at a depth of 0.0 Å for Sr, 0.5 Å for Ge and 0.9 Å for Ca", "note": "The lattice lengths are the unstrained crystal's, and the bare levels the strained film's.", "hse06_gap_eV": 0.84, "r2scan_rvv10_gap_without_spin_orbit_coupling_eV": 0.73, "spin_orbit_coupling_included": true, "bare_ionisation_energy_eV": 3.06, "bare_electron_affinity_eV": 2.22}, "fit": "1 cell of SrCaGe(101) on 1 of BiVO₄(001), with [010] along [100], in 59.8 Å² and 132 atoms; the film is strained by +1.8% and −2.1% in the plane and +0.0% along its normal", "values": {"valence_offset_eV": 2.95, "conduction_offset_eV": 0.41, "work_of_separation_J_per_m2": 1.79, "shortest_distance_across_A": 2.34, "interface_dipole_eV": -2.23, "alignment": "staggered (type II), with the lower conduction edge in BiVO₄ and the higher valence edge in SrCaGe"}, "standard_errors": {}, "definitions": {"valence_offset_eV": "The film's valence edge less the substrate's.", "conduction_offset_eV": "The film's conduction edge less the substrate's.", "work_of_separation_J_per_m2": "The energy to part the interface into two relaxed slabs, with the film still strained.", "shortest_distance_across_A": "The shortest distance between an atom of the substrate and one of the film.", "interface_dipole_eV": "How far joining raises the film's levels against the substrate's, from where a common vacuum level puts them."}, "search": ["the learned potential PET-MAD, with D3's dispersion, relaxed 32 placings, and has a work of separation of 1.91 J/m² for this one", "BiVO₄ ends, before relaxing and in one cell of its face, in O₄, Bi₂V₂ at 1.1 Å, O₄ at 2.1 Å, O₄ at 2.7 Å", "SrCaGe ends, before relaxing and in one cell of its face, in Sr₂Ge, Ca at 0.7 Å, Ge at 1.3 Å, Ca at 1.6 Å"], "other_endings": [], "bonding": "shortest distance across 2.34 Å (Ca–O, the film's atom first); contacts within 1.17 times their covalent radii and 0.7 Å of both atoms' shortest: Ca–O 3.3 per nm² at 2.34–2.47 Å, Sr–O 10.0 per nm² at 2.42–2.90 Å, Ge–Bi 1.7 per nm² at 2.65 Å", "structure": {"cell_A": [[5.014, 0.0, 0.0], [0.0, 11.925, 0.0], [0.0, 0.0, 56.0]], "symbols": "O O O O Bi Bi V V O O O O O O O O Bi Bi V V O O O O O O O O Bi Bi V V O O O O O O O O Bi Bi V V O O O O O O O O Bi Bi V V O O O O O O O O Bi Bi V V O O O O O O O O Bi Bi V V O O O O Sr Ge Sr Ca Ge Ca Ca Ge Ca Sr Ge Sr Sr Ge Sr Ca Ge Ca Ca Ge Ca Sr Ge Sr Sr Ge Sr Ca Ge Ca Ca Ge Ca Sr Ge Sr Sr Ge Sr Ca Ge Ca Ca Ge Ca Sr Ge Sr", "substrate_atoms": 84, "positions_from_the_learned_potential_A": [[0.52, 3.66, 6.98], [1.99, 9.62, 6.98], [3.49, 11.91, 7.3], [4.02, 5.94, 7.3], [4.91, 1.34, 8.27], [2.61, 7.29, 8.27], [4.99, 4.73, 8.06], [2.53, 10.7, 8.06], [1.39, 5.55, 8.88], [1.12, 11.51, 8.88], [3.37, 9.72, 9.23], [4.15, 3.76, 9.23], [1.72, 2.33, 9.76], [0.78, 8.29, 9.76], [3.68, 6.49, 10.0], [3.84, 0.53, 10.0], [4.99, 10.51, 10.74], [2.54, 4.54, 10.75], [0.01, 7.3, 10.87], [2.5, 1.33, 10.87], [1.26, 0.43, 11.69], [1.24, 6.39, 11.69], [4.3, 8.36, 11.95], [3.21, 2.4, 11.95], [0.73, 3.66, 12.36], [1.78, 9.62, 12.36], [3.79, 11.52, 12.57], [3.74, 5.56, 12.57], [0.0, 1.41, 13.45], [2.51, 7.38, 13.45], [0.0, 4.7, 13.45], [2.51, 10.66, 13.45], [1.28, 5.56, 14.32], [1.23, 11.52, 14.32], [3.24, 9.62, 14.55], [4.28, 3.65, 14.55], [1.77, 2.31, 14.97], [0.74, 8.27, 14.97], [3.74, 6.37, 15.2], [3.79, 0.4, 15.2], [0.0, 10.51, 16.08], [2.51, 4.55, 16.08], [0.0, 7.22, 16.08], [2.51, 1.26, 16.08], [1.23, 0.4, 16.95], [1.28, 6.37, 16.95], [4.28, 8.27, 17.18], [3.24, 2.31, 17.18], [0.74, 3.65, 17.6], [1.77, 9.62, 17.6], [3.79, 11.52, 17.83], [3.74, 5.56, 17.83], [0.0, 1.41, 18.7], [2.51, 7.38, 18.7], [0.0, 4.7, 18.7], [2.51, 10.66, 18.7], [1.29, 5.51, 19.62], [1.21, 11.52, 19.59], [3.24, 9.66, 19.82], [4.22, 3.66, 19.83], [1.7, 2.31, 20.46], [0.69, 8.26, 20.1], [3.83, 6.28, 20.46], [3.82, 0.5, 20.58], [5.0, 10.67, 21.3], [2.66, 4.44, 21.3], [0.12, 7.18, 21.21], [2.51, 1.27, 21.54], [1.36, 0.21, 22.32], [1.5, 6.5, 22.09], [4.33, 8.18, 22.37], [3.16, 2.37, 22.62], [1.68, 4.65, 24.07], [1.87, 9.38, 22.71], [3.72, 11.51, 23.26], [4.09, 5.35, 23.09], [4.87, 1.06, 24.81], [2.73, 7.48, 23.62], [0.19, 5.33, 24.39], [2.39, 10.57, 23.86], [0.36, 6.93, 25.06], [0.97, 11.06, 24.76], [3.1, 9.45, 24.96], [4.71, 4.45, 25.82], [2.88, 9.81, 49.02], [0.37, 7.61, 48.51], [0.36, 4.55, 48.52], [2.87, 1.62, 48.18], [0.36, 0.18, 47.71], [2.87, 6.84, 47.21], [0.36, 9.45, 46.3], [2.87, 3.96, 46.18], [0.36, 2.35, 45.54], [2.87, 11.8, 44.99], [2.87, 8.63, 44.71], [0.36, 6.12, 44.81], [2.87, 3.4, 42.86], [0.36, 0.85, 42.84], [0.36, 9.56, 42.62], [2.87, 7.06, 42.16], [0.36, 5.46, 41.6], [2.87, 0.09, 41.24], [0.36, 2.7, 40.36], [2.87, 9.25, 40.0], [0.36, 7.65, 39.45], [2.87, 5.15, 38.98], [2.87, 1.93, 38.77], [0.36, 11.31, 38.74], [2.87, 8.66, 36.81], [0.36, 6.11, 36.78], [0.36, 2.89, 36.57], [2.87, 0.39, 36.11], [0.36, 10.72, 35.55], [2.87, 5.34, 35.19], [0.36, 7.95, 34.31], [2.87, 2.58, 33.95], [0.36, 0.98, 33.39], [2.87, 10.4, 32.93], [2.87, 7.19, 32.72], [0.36, 4.63, 32.69], [2.88, 1.96, 30.74], [0.38, 11.36, 30.72], [0.34, 8.1, 30.48], [2.83, 5.52, 30.06], [0.37, 3.96, 29.65], [2.86, 10.48, 29.06], [0.39, 1.29, 28.29], [2.71, 7.69, 28.12], [0.12, 6.1, 27.41], [2.43, 3.71, 26.2], [2.93, 0.65, 26.69], [0.23, 9.27, 26.15]], "relaxed_positions_A": [[0.52, 3.66, 6.98], [1.99, 9.62, 6.98], [3.49, 11.91, 7.3], [4.02, 5.94, 7.3], [4.91, 1.34, 8.27], [2.61, 7.29, 8.27], [4.99, 4.73, 8.06], [2.53, 10.7, 8.06], [1.39, 5.55, 8.88], [1.12, 11.51, 8.88], [3.37, 9.72, 9.23], [4.15, 3.76, 9.23], [1.72, 2.33, 9.76], [0.78, 8.29, 9.76], [3.68, 6.49, 10.0], [3.84, 0.53, 10.0], [4.99, 10.51, 10.74], [2.54, 4.54, 10.75], [0.01, 7.3, 10.87], [2.5, 1.33, 10.87], [1.26, 0.43, 11.69], [1.24, 6.39, 11.69], [4.3, 8.36, 11.95], [3.21, 2.4, 11.95], [0.73, 3.66, 12.36], [1.78, 9.62, 12.36], [3.79, 11.52, 12.57], [3.74, 5.56, 12.57], [0.0, 1.41, 13.45], [2.51, 7.38, 13.45], [0.0, 4.7, 13.45], [2.51, 10.66, 13.45], [1.28, 5.56, 14.32], [1.23, 11.52, 14.32], [3.24, 9.62, 14.55], [4.28, 3.65, 14.55], [1.77, 2.31, 14.97], [0.74, 8.27, 14.97], [3.74, 6.37, 15.2], [3.79, 0.4, 15.2], [0.0, 10.51, 16.08], [2.51, 4.55, 16.08], [0.0, 7.22, 16.08], [2.51, 1.26, 16.08], [1.23, 0.4, 16.95], [1.28, 6.37, 16.95], [4.28, 8.27, 17.18], [3.24, 2.31, 17.18], [0.74, 3.65, 17.6], [1.77, 9.62, 17.6], [3.79, 11.52, 17.83], [3.74, 5.56, 17.83], [0.0, 1.41, 18.7], [2.51, 7.38, 18.7], [0.0, 4.7, 18.7], [2.51, 10.66, 18.7], [1.27, 5.55, 19.57], [1.23, 11.54, 19.54], [3.2, 9.63, 19.82], [4.24, 3.65, 19.82], [1.68, 2.24, 20.39], [0.67, 8.23, 20.07], [3.79, 6.25, 20.42], [3.86, 0.49, 20.53], [5.01, 10.6, 21.32], [2.68, 4.47, 21.37], [0.09, 7.15, 21.2], [2.53, 1.24, 21.47], [1.46, 0.09, 22.27], [1.48, 6.5, 22.07], [4.27, 8.17, 22.31], [3.16, 2.37, 22.53], [1.74, 4.71, 24.09], [1.71, 9.36, 22.79], [3.83, 11.39, 23.13], [4.14, 5.3, 22.95], [4.94, 1.24, 24.92], [2.69, 7.53, 23.69], [0.2, 5.35, 24.3], [2.41, 10.63, 23.76], [0.31, 6.98, 24.93], [1.19, 11.29, 24.83], [3.12, 9.46, 24.86], [4.67, 4.51, 25.72], [2.93, 9.77, 48.97], [0.42, 7.57, 48.46], [0.41, 4.51, 48.47], [2.92, 1.58, 48.13], [0.41, 0.15, 47.66], [2.92, 6.8, 47.16], [0.42, 9.41, 46.25], [2.92, 3.92, 46.13], [0.41, 2.31, 45.49], [2.92, 11.76, 44.94], [2.92, 8.59, 44.66], [0.42, 6.08, 44.76], [2.92, 3.37, 42.82], [0.41, 0.82, 42.79], [0.41, 9.52, 42.58], [2.92, 7.02, 42.11], [0.42, 5.42, 41.55], [2.92, 0.05, 41.19], [0.41, 2.66, 40.31], [2.92, 9.21, 39.96], [0.41, 7.61, 39.4], [2.92, 5.11, 38.93], [2.92, 1.89, 38.72], [0.41, 11.27, 38.69], [2.92, 8.62, 36.76], [0.41, 6.07, 36.74], [0.41, 2.85, 36.52], [2.92, 0.35, 36.06], [0.42, 10.68, 35.5], [2.92, 5.31, 35.14], [0.41, 7.91, 34.26], [2.92, 2.54, 33.9], [0.41, 0.94, 33.34], [2.92, 10.37, 32.88], [2.92, 7.15, 32.67], [0.41, 4.6, 32.64], [2.96, 1.99, 30.75], [0.42, 11.35, 30.66], [0.39, 8.1, 30.44], [2.86, 5.57, 29.96], [0.39, 4.02, 29.53], [2.92, 10.48, 29.02], [0.52, 1.35, 28.34], [2.68, 7.74, 27.93], [0.1, 6.2, 27.27], [2.42, 3.78, 26.27], [3.12, 0.71, 26.76], [0.24, 9.42, 26.04]], "largest_force_eV_per_A": 0.069}, "notes_on_the_results": {"warnings": ["The joined cell has rearranged, moving an atom of O in BiVO₄ by 1.9 Å, and another search could end elsewhere.", "The crystals have begun to react or mix, and the values include that. These atoms have lost at least half of their shortest bonds to their own crystal, and are bonded to the other: 1 Bi of BiVO₄ (from O to Ge).", "The comparison with measurements had no search of the whole zone, and took every spin–orbit shift from r²SCAN, so it doesn't test how the edges of BiVO₄ are found here."]}, "run_times": ["structure search with the learned potential PET-MAD and D3 (132 atoms): 391 s on 16 vCPUs (AMD EPYC).", "r²SCAN+rVV10 potentials and edges of a bulk crystal in our DFT code, 2 runs (12 to 24 atoms): 9 to 16 s each on 16 vCPUs (AMD EPYC).", "HSE06 band edges of a bulk crystal in our DFT code (24 atoms): 12 s on 60 vCPUs (AMD EPYC).", "HSE06 band edges of a bulk crystal in our DFT code (12 atoms): 9 s on 16 vCPUs (AMD EPYC).", "r²SCAN+rVV10 relaxation of a slab in our DFT code, 3 runs (48 to 132 atoms): 48 to 990 s each on 16 vCPUs (AMD EPYC, Intel Xeon).", "r²SCAN+rVV10 single point of a slab in our DFT code, 3 runs (48 to 132 atoms): 32 to 202 s each on 16 vCPUs (Intel Xeon).", "HSE06 band edges of BiVO₄, at listed points and over the zone, in our DFT code (24 atoms): 27 s on 16 vCPUs (AMD EPYC).", "HSE06 band edges of BiVO₄ over the zone, without and with spin–orbit coupling, each started from r²SCAN, in our DFT code (24 atoms): 334 s on 16 vCPUs (Intel Xeon).", "HSE06 band edges of SrCaGe, at listed points and over the zone, in our DFT code (12 atoms): 17 s on 16 vCPUs (AMD EPYC)."]}